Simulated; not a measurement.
{"formula": "RaTcO3", "space_group": "P6_3/mmc", "property": "effective masses", "method": {"name": "r²SCAN without spin–orbit coupling or phonons, as the bare bands' conductivity masses, averaged over each edge's carriers at 300 K", "program": "The DFT code and BoltzTraP2 26.3.1"}, "notes": ["A carrier's mass is the harmonic mean over directions.", "The distance to the next band is the least at one k-point, among the states within 0.1 eV of the edge.", "Spin–orbit coupling on its heavy atoms can change the masses markedly.", "The moments are held in their order, which a real crystal may have lost at 300 K. Another order, even of nearly the same energy, can halve or double a heavy mass.", "The remaining notes are on the crystal's structure and ground state.", "Nearly all the compounds of Ra from which the hull is built are copies of like elements' compounds, so a missing competing phase is likelier than usual.", "r²SCAN can choose the wrong magnetic order, or give one to a crystal that really has none."], "caution": "Some of these results are doubtful; see the notes after them.", "values": {"electron_mass_mₑ": 1.7, "electron_masses_by_direction_mₑ": {"in the ab plane": 9.5, "along c": 0.66}, "electron_density_of_states_mass_mₑ": 3.3, "effective_density_of_conduction_states_at_300_K_per_cm3": 1.5e+20, "conduction_bottom_at": "Γ", "distance_to_the_next_conduction_band_of_its_spin_eV": 0.15, "hole_mass_mₑ": 4.3, "hole_masses_by_direction_mₑ": {"in the ab plane": 4.8, "along c": 3.5}, "hole_density_of_states_mass_mₑ": 18, "effective_density_of_valence_states_at_300_K_per_cm3": 1.9e+21, "valence_top_at": "H", "distance_to_the_next_valence_band_of_its_spin_eV": 0.0}, "structure": {"cell": {"a": 5.895, "c": 9.619}, "sites": [["Ra", "2a", 0, 0, 0], ["Ra", "2c", "1/3", "2/3", 0.25], ["Tc", "4f", "1/3", "2/3", 0.6146], ["O", "6g", 0.5, 0, 0], ["O", "6h", 0.818, 0.636, 0.25]], "relaxed_in": "r²SCAN", "starting_structure": "a guess, made by putting other elements into another crystal's structure, with its cell estimated from like compounds, by learned potentials and a fit to DFT's volumes"}, "ground_state": {"method": "r²SCAN", "program": "dft", "energy_above_hull_meV_per_atom": 0, "magnetic_order": "antiferromagnetic"}, "notes_on_the_results": {"notes": ["Two bands of one spin meet at the valence top, to within 5 meV.", "The gap of these bands, 1.69 eV, is well under HSE06's, 3.03, so their edges may be other states than the real ones, or have other shapes.", "The remaining notes are on the crystal's structure and ground state.", "Without a U, the gap in r²SCAN of a compound with moments on an open d shell can be several times too narrow."], "on_the_method": {"known_error": "We have no test on magnets or on bands as narrow as its holes', whose masses depend strongly on the functional, and whose real carriers often hop as small polarons."}}, "run_times": {"this_property": ["r²SCAN single point with band energies, 6 runs (20 atoms, 196 k-points, spin-polarised): from 50 s (bands at 24 k-points) to 8.0 min (bands at 320 k-points) on 16 vCPUs (Intel Xeon), summing to 21 min.", "BoltzTraP2, band interpolation and Boltzmann transport (20 atoms, 24 bands, 336 irreducible k-points): 9 s on 4 vCPUs (AMD EPYC).", "Together these used 5.6 vCPU-hours."]}}